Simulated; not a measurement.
{"property": "nucleation of a metal on a surface: a small cluster, flat against heaped", "metal": "Mo", "atoms": 2, "substrate": "monolayer WSe₂", "series": ["Mo clusters on monolayer WSe₂, by the number of atoms", "Clusters of 2 atoms on monolayer WSe₂, by the metal", "Clusters of 2 Mo atoms, by the substrate"], "slab": "It's one free-standing layer. Its cell has 48 atoms.", "method": "Plane-wave PAW DFT, with a dipole correction, a 2×2 k-mesh and 0.03 eV of Gaussian smearing, from which the energies are extrapolated to none. r²SCAN+rVV10 (cutoff 450 eV) chose the structures. PBEsol (420 eV) and rev-vdW-DF2 (420 eV) relaxed those again wherever they give a value, with no wider search. Each of these has its own lattice constant. HSE06+D3(BJ) (420 eV) gives single points on r²SCAN+rVV10's structures. In the DFT code each final energy had a search for lower electronic states with collinear spins, which doesn't try every magnetic order. There is no spin–orbit, zero-point or thermal term, and no vibrations were calculated. The free atom is in each method's lowest state, which needn't be the real atom's.", "search": "The learned potentials PET-MAD-S v1.6.0 and PET-OMat-S v1.0.0 (with D3) and a third one relaxed 350 random, grown and altered starts, and any that split or came within 4.3 Å of its periodic image was dropped. r²SCAN+rVV10 at 450 eV on a 1×1 k-mesh shifted off Γ began to relax 14 of their low structures, and went on with 9, of which 5 had the full settings. A potential also chose some of the relaxations' steps, but every structure here ends on DFT's own forces (at most 0.06 eV/Å, or 0.08 in the other relaxed methods).", "definitions": "A cluster is heaped if an atom sits on top of others, or stands over 1.2 Å above one and clearly further from the slab, so an upright one counts. Any other is called flat, and can be tilted, puckered or even three-dimensional. Either may be a saddle. One under which a bond of the slab has parted counts apart, as reacted. Reactions, alloying and defects weren't searched for. But for their difference, the energies are of the lower of flat and heaped, and a positive binding is a gain.", "known_errors": "This method missed our own marks against measurements. In r²SCAN+rVV10, dimers' binding on metals had a median error of 47% (0.09 eV; always guessing the measured median gives 34%), too strong in 6 of 14, with the right sign in 10 of 11 changes over 0.1 eV. Lone atoms' binding, nearly all on metals, had a median error of 26% (0.53 eV; always guessing the measured median gives 15%), too strong in 21 of 26, with the right sign in 48 of 62 changes over 0.1 eV. Whether the flat cluster of six is the lower gave the observed wetting in 50 of 59 pairs, and wrongly said 'wets' in 9 and 'does not wet' in 0, while guessing that metals alone are wetted gets 50. No nitride, silica or passivated face was among these. A search of twice the effort from another seed, on 25 random pairs of this sort, ended over 0.1 eV lower for 8 of 129 structures and as much higher for 1 (by at most 1.2 eV, or 11% of that one's binding against free atoms). It found 6 forms that the first hadn't, and missed 3. With a denser mesh (and a metal one layer thicker) or a wider sheet, the binding per atom of 12 clusters of four against free atoms moved by at most 0.09 eV (2%). Heaped less flat moved by at most 0.11 eV (10% of its mean size), but for one case whose new search missed the lowest heap, by 2.0 eV.", "doubts": ["Some of these results are doubtful; see the notes after them."], "energies_eV": {"heaped less flat, for the whole cluster (positive if flat is lower)": {"r²SCAN+rVV10": 0.11, "PBEsol": 0.2, "rev-vdW-DF2": 0.18, "HSE06+D3(BJ)": 0.19}, "binding per atom, against lone adatoms": {"r²SCAN+rVV10": 1.12, "HSE06+D3(BJ)": 1.0}, "binding of the last atom, against a lone adatom": {"r²SCAN+rVV10": 2.23, "HSE06+D3(BJ)": 2.0}, "energy per atom over the bulk metal": {"r²SCAN+rVV10": 4.15, "PBEsol": 4.25, "rev-vdW-DF2": 4.0}, "binding per atom, against free atoms": {"r²SCAN+rVV10": 1.84, "PBEsol": 2.87, "rev-vdW-DF2": 2.76, "HSE06+D3(BJ)": 2.01}}, "agreement_on_the_sign": {"heaped less flat, for the whole cluster (positive if flat is lower)": "all 4 methods agree", "binding per atom, against lone adatoms": "all 4 methods agree"}, "reacted_over_the_lowest_intact_in_r²SCAN+rVV10_eV": -2.85, "structures_in_r²SCAN+rVV10": {"surface_cell_ang": [[13.2, 0.0], [6.6, 11.43]], "flat": {"shape": "a line", "raised_atoms": 0, "distances_between_neighbours_ang": [2.02], "each_atom's_nearest_in_the_slab_ang": ["Se 2.86, Se 2.87", "Se 2.77"], "heights_over_the_clean_slab's_highest_atom_but_H_ang": [2.34, 2.69], "largest_move_of_a_slab_atom_but_H_ang": 0.02, "bader_charge_e": 0.41, "atoms'_Hirshfeld_moments_muB": [-2.2, 2.4], "moment_of_the_cell_muB": 0.0, "highest_filled_and_lowest_empty_level_on_the_mesh_from_the_vacuum_eV": [-4.38, -3.59], "binding_within_the_cluster_lifted_off_and_frozen_eV": 2.58, "binding_of_that_frozen_cluster_to_the_slab_eV": 1.09, "distance_to_its_periodic_image_ang": 11.5, "atoms_from_its_middle_ang": ["Mo 0.86 0.50 -0.17", "Mo -0.86 -0.50 0.17"], "nearest_slab_atoms_ang": ["Se -1.43 -0.83 -2.52", "Se 1.89 -0.81 -2.51", "Se 0.24 2.04 -2.51"]}, "heaped": {"shape": "a line", "raised_atoms": 1, "distances_between_neighbours_ang": [2.02], "each_atom's_nearest_in_the_slab_ang": ["Se 4.54", "Se 2.84, Se 2.84, Se 2.84"], "heights_over_the_clean_slab's_highest_atom_but_H_ang": [4.13, 2.11], "largest_move_of_a_slab_atom_but_H_ang": 0.02, "bader_charge_e": 0.32, "atoms'_Hirshfeld_moments_muB": [2.6, -2.0], "moment_of_the_cell_muB": 0.0, "highest_filled_and_lowest_empty_level_on_the_mesh_from_the_vacuum_eV": [-4.12, -3.47], "binding_within_the_cluster_lifted_off_and_frozen_eV": 2.58, "binding_of_that_frozen_cluster_to_the_slab_eV": 0.98, "distance_to_its_periodic_image_ang": 13.2, "atoms_from_its_middle_ang": ["Mo 0.01 0.00 1.01", "Mo -0.01 0.00 -1.01"], "nearest_slab_atoms_ang": ["Se 1.65 0.96 -3.11", "Se -0.01 -1.92 -3.11", "Se -1.67 0.96 -3.11"]}, "reacted": {"shape": "a line", "distances_between_neighbours_ang": [2.18], "each_atom's_nearest_in_the_slab_ang": ["Se 2.64, W 2.70, W 2.70, Se 2.85, Se 2.85, W 2.97", "Se 2.38, Se 2.55, Se 2.55"], "heights_over_the_clean_slab's_highest_atom_but_H_ang": [0.28, 1.31], "slab_bonds_parted": {"Se–W": 3}, "largest_move_of_a_slab_atom_but_H_ang": 2.94, "bader_charge_e": 1.27, "atoms'_Hirshfeld_moments_muB": [0.0, 0.0], "moment_of_the_cell_muB": 0.0, "highest_filled_and_lowest_empty_level_on_the_mesh_from_the_vacuum_eV": [-4.87, -4.1], "distance_to_its_periodic_image_ang": 11.6, "atoms_from_its_middle_ang": ["Mo 0.00 -0.96 -0.52", "Mo 0.00 0.96 0.52"], "nearest_slab_atoms_ang": ["Se -0.01 -0.80 2.12", "Se 1.67 2.33 -0.84", "Se -1.67 2.32 -0.84", "W 1.64 -1.41 -2.62", "W -1.64 -1.41 -2.62", "Se -1.62 -3.28 -0.87", "Se 1.62 -3.28 -0.87", "W 0.00 1.27 -2.47", "Se 3.25 -0.49 -0.88", "Se -3.25 -0.49 -0.88"]}}, "states_in_HSE06+D3(BJ)": {"flat": {"moment_of_the_cell_muB": 0.0, "highest_filled_and_lowest_empty_level_on_the_mesh_from_the_vacuum_eV": [-4.29, -3.33]}, "heaped": {"moment_of_the_cell_muB": 0.0, "highest_filled_and_lowest_empty_level_on_the_mesh_from_the_vacuum_eV": [-4.11, -3.3]}, "clean slab": {"band_edges_from_the_vacuum_on_a_3x3_mesh_through_Gamma_eV": [-5.48, -3.44]}, "D3's_part_of_heaped_less_flat_which_can_jump_with_coordination_eV": 0.22}, "lone_adatom": {"binding_against_the_free_atom_eV": {"r²SCAN+rVV10": 0.72, "HSE06+D3(BJ)": 1.01}, "in_r²SCAN+rVV10": {"each_atom's_nearest_in_the_slab_ang": ["Se 2.84, Se 2.85, Se 2.85"], "heights_over_the_clean_slab's_highest_atom_but_H_ang": [2.11], "largest_move_of_a_slab_atom_but_H_ang": 0.03, "bader_charge_e": 0.34, "atoms'_Hirshfeld_moments_muB": [5.0], "moment_of_the_cell_muB": 6.0, "highest_filled_and_lowest_empty_level_on_the_mesh_from_the_vacuum_eV": [-4.3, -3.48]}}, "free_atom's_unpaired_electrons": {"r²SCAN+rVV10": 6.0, "PBEsol": 6.0, "rev-vdW-DF2": 6.0, "HSE06+D3(BJ)": 6.0}, "bulk_metal_cohesive_energy_eV": {"r²SCAN+rVV10": 5.99, "PBEsol": 7.12, "rev-vdW-DF2": 6.76}, "clean_slab_in_r²SCAN+rVV10": {"band_edges_from_the_vacuum_on_a_3x3_mesh_through_Gamma_eV": [-5.35, -3.64]}, "notes_on_the_results": {"doubts": ["With 2 Mo a reacted structure lies lower in r²SCAN+rVV10, so the intact ones that the energies use are only metastable."]}, "run_times": ["relaxations with a learned potential, and not DFT, 6 runs (49 to 50 atoms): 1 to 6 s each on one shared H100.", "search for a cluster's structures on the learned potential PET-MAD-S v1.6.0, 2 runs (49 to 50 atoms): 85 to 241 s each on 8 vCPUs (AMD EPYC).", "search for a cluster's structures on the learned potential PET-OMat-S v1.0.0, 2 runs (49 to 50 atoms): 42 to 243 s each on 8 vCPUs (AMD EPYC).", "r²SCAN+rVV10 points of a first look at a cluster, in the DFT code, 6 runs (49 to 50 atoms): 143 to 277 s each on 8 vCPUs (AMD EPYC).", "r²SCAN+rVV10 points of a first look at a cluster (first steps chosen on PET-MAD-S v1.6.0, corrected to them), in the DFT code, 6 runs (49 to 50 atoms): 269 to 331 s each on 8 vCPUs (AMD EPYC).", "r²SCAN+rVV10 points of a first look at a cluster (first steps chosen on PET-OMat-S v1.0.0, corrected to them), in the DFT code, 7 runs (49 to 50 atoms): 163 to 426 s each on 8 vCPUs (AMD EPYC).", "r²SCAN+rVV10 points that relax a cluster (first steps chosen on PET-OMat-S v1.0.0, corrected to them), in the DFT code, 6 runs (49 to 50 atoms): 77 to 963 s each on 8 vCPUs (AMD EPYC).", "r²SCAN+rVV10 points that relax a cluster (first steps chosen on PET-MAD-S v1.6.0, corrected to them), in the DFT code, 3 runs (50 atoms): 40 to 183 s each on 8 vCPUs (AMD EPYC).", "r²SCAN+rVV10 points that relax a cluster, in the DFT code, 4 runs (49 to 50 atoms): 202 to 362 s each on 8 vCPUs (AMD EPYC).", "r²SCAN+rVV10 points that relax a cluster, with the search for lower states (first steps chosen on PET-MAD-S v1.6.0, corrected to them), in the DFT code, 2 runs (50 atoms): 450 to 489 s each on 16 vCPUs (AMD EPYC).", "r²SCAN+rVV10 points that relax a cluster, with the search for lower states (first steps chosen on PET-OMat-S v1.0.0, corrected to them), in the DFT code, 3 runs (49 to 50 atoms): 216 to 684 s each on 16 vCPUs (AMD EPYC).", "r²SCAN+rVV10 points that relax a cluster, with the search for lower states, in the DFT code, 2 runs (49 to 50 atoms): 283 to 773 s each on 16 vCPUs (AMD EPYC).", "PBEsol points that relax a cluster, with the search for lower states (first steps chosen on PET-MAD-S v1.6.0, corrected to them), in the DFT code (50 atoms): 259 s on 16 vCPUs (AMD EPYC).", "rev-vdW-DF2 points that relax a cluster, with the search for lower states (first steps chosen on PET-MAD-S v1.6.0, corrected to them), in the DFT code (50 atoms): 366 s on 16 vCPUs (AMD EPYC).", "HSE06+D3(BJ) single point of a cluster on its slab, with the search for lower states, in the DFT code, 3 runs (49 to 50 atoms): 39 to 44 s each on one H100.", "r²SCAN+rVV10 single points of a cluster lifted off its slab, with the search for lower states, in the DFT code, 2 runs (2 atoms): 43 to 51 s each on 8 vCPUs (AMD EPYC).", "PBEsol points that relax a cluster, with the search for lower states, in the DFT code, 2 runs (49 to 50 atoms): 149 to 370 s each on 16 vCPUs (AMD EPYC).", "rev-vdW-DF2 points that relax a cluster, with the search for lower states, in the DFT code, 2 runs (49 to 50 atoms): 218 to 566 s each on 16 vCPUs (AMD EPYC).", "r²SCAN+rVV10 scan of a sheet's lattice constant in the DFT code (3 atoms): 15 s on 8 vCPUs (AMD EPYC).", "r²SCAN+rVV10 relaxation of a clean slab (48 atoms): 223 s on 16 vCPUs (AMD EPYC).", "test of whether clusters break a slab's bonds, on the learned potential PET-MAD-S v1.6.0 (52 atoms): 100 s on 4 vCPUs (AMD EPYC).", "test of whether clusters break a slab's bonds, on the learned potential PET-OMat-S v1.0.0 (52 atoms): 98 s on 4 vCPUs (AMD EPYC).", "drawing of a cluster's random starts, 14 runs (49 to 54 atoms): 2 to 3 s each on 4 vCPUs (AMD EPYC).", "PBEsol scan of a sheet's lattice constant in the DFT code (3 atoms): 18 s on 8 vCPUs (AMD EPYC).", "PBEsol relaxation of a clean slab, 2 runs (48 atoms): 10 to 51 s each on 16 vCPUs (AMD EPYC).", "rev-vdW-DF2 scan of a sheet's lattice constant in the DFT code (3 atoms): 22 s on 8 vCPUs (AMD EPYC).", "rev-vdW-DF2 relaxation of a clean slab, 2 runs (48 atoms): 14 to 85 s each on 16 vCPUs (AMD EPYC).", "r²SCAN+rVV10 single point of a clean slab, with the search for lower states, in the DFT code (48 atoms): 201 s on 16 vCPUs (AMD EPYC).", "r²SCAN+rVV10 states of a free atom in the DFT code (1 atoms): 25 s on 8 vCPUs (AMD EPYC).", "r²SCAN+rVV10 relaxation of a bulk metal in the DFT code (1 atoms): 9 s on 8 vCPUs (AMD EPYC).", "r²SCAN+rVV10 single point of a clean slab, for its band edges, in the DFT code (48 atoms): 7 s on one H200.", "PBEsol single point of a clean slab, with the search for lower states, in the DFT code (48 atoms): 54 s on 16 vCPUs (AMD EPYC).", "PBEsol states of a free atom in the DFT code (1 atoms): 10 s on 8 vCPUs (AMD EPYC).", "PBEsol relaxation of a bulk metal in the DFT code (1 atoms): 7 s on 8 vCPUs (AMD EPYC).", "rev-vdW-DF2 single point of a clean slab, with the search for lower states, in the DFT code (48 atoms): 63 s on 16 vCPUs (AMD EPYC).", "rev-vdW-DF2 states of a free atom in the DFT code (1 atoms): 18 s on 8 vCPUs (AMD EPYC).", "rev-vdW-DF2 relaxation of a bulk metal in the DFT code (1 atoms): 7 s on 8 vCPUs (AMD EPYC).", "HSE06+D3(BJ) single point of a clean slab, with the search for lower states, in the DFT code (48 atoms): 40 s on one H200.", "HSE06+D3(BJ) states of a free atom in the DFT code (1 atoms): 21 s on 8 vCPUs (AMD EPYC).", "HSE06+D3(BJ) single point of a clean slab, for its band edges, in the DFT code (48 atoms): 12 s on one H200."]}